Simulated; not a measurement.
{"formula": "Bi2O2(SeO4)", "space_group": "Ccce", "property": "Raman spectrum", "method": {"name": "harmonic modes at Γ, from force constants, Born charges and Raman tensors by perturbation theory in r²SCAN, with Placzek's formula for a powder's areas at 532 nm and 300 K, off resonance", "program": "The DFT code, with our own scripts for the modes, their symmetries and their areas", "known_error": "In our tests on 40 insulators, half of 110 measured Raman lines were met within 1.4%, and nine in ten within 7%; the line of largest area was the one that is measured strongest in 8 of 10 crystals (whose spectra we took from memory), and no efficiency was set against a measured one."}, "notes": ["Strongest means of largest area. Widths aren't calculated, and a narrow line may stand taller.", "Only a few kinds of bond are examined in naming a mode's motion, so it may also stretch others.", "The vibrations are calculated without spin–orbit coupling, which can shift them with such heavy atoms.", "The remaining notes are on the crystal's structure and ground state.", "With spin–orbit coupling a gap in r²SCAN is usually too narrow, so it needn't be nearer the real one than the gap without."], "caution": "Some of these results are doubtful; see the notes after them.", "structure": {"origin_choice": 2, "cell": {"a": 5.727, "b": 15.221, "c": 5.746}, "sites": [["Bi", "8f", 0, 0.5788, 0.25], ["Se", "4a", 0, 0.25, 0.25], ["O", "8h", 0.25, 0, 0.0116], ["O", "16i", 0.1569, 0.1803, 0.4063]], "relaxed_in": "r²SCAN", "starting_structure": "a guess, made by putting other elements into another crystal's structure, and relaxing or resizing it with learned potentials"}, "values": {"lines_allowed_by_symmetry": 27, "strongest_line_cm-1": 819, "strongest_line_percent_of_area": 34, "strongest_line_efficiency_1e-9_per_cm_per_sr": 780, "total_efficiency_1e-9_per_cm_per_sr": 2300, "lines": [{"frequency_cm-1": 36, "symmetry": "B3g", "area_percent_of_strongest": null, "kinetic_energy_and_motion": "Bi 93%"}, {"frequency_cm-1": 58, "symmetry": "B1g", "area_percent_of_strongest": 12, "kinetic_energy_and_motion": "Bi 92%"}, {"frequency_cm-1": 75, "symmetry": "B3g", "area_percent_of_strongest": 3, "kinetic_energy_and_motion": "Bi 97%"}, {"frequency_cm-1": 77, "symmetry": "B2g", "area_percent_of_strongest": "<1", "kinetic_energy_and_motion": "Bi 93%"}, {"frequency_cm-1": 125, "symmetry": "B3g", "area_percent_of_strongest": 5, "kinetic_energy_and_motion": "Se 52%, O 41%; shifts SeO₄ groups"}, {"frequency_cm-1": 129, "symmetry": "B1g", "area_percent_of_strongest": 4, "kinetic_energy_and_motion": "Se 51%, O 36%; shifts SeO₄ groups"}, {"frequency_cm-1": 156, "symmetry": "Ag", "area_percent_of_strongest": 13, "kinetic_energy_and_motion": "Bi 96%"}, {"frequency_cm-1": 160, "symmetry": "B1g", "area_percent_of_strongest": 3, "kinetic_energy_and_motion": "Bi 93%"}, {"frequency_cm-1": 165, "symmetry": "B2g", "area_percent_of_strongest": "<1", "kinetic_energy_and_motion": "O 93%; turns SeO₄ groups"}, {"frequency_cm-1": 197, "symmetry": "B2g", "area_percent_of_strongest": "<1", "kinetic_energy_and_motion": "Se 61%, O 39%; shifts SeO₄ groups"}, {"frequency_cm-1": 241, "symmetry": "Ag", "area_percent_of_strongest": 4, "kinetic_energy_and_motion": "O 97%; stretches Bi–O"}, {"frequency_cm-1": 247, "symmetry": "B3g", "area_percent_of_strongest": "<1", "kinetic_energy_and_motion": "O 92%"}, {"frequency_cm-1": 260, "symmetry": "B1g", "area_percent_of_strongest": 8, "kinetic_energy_and_motion": "O 93%; turns SeO₄ groups"}, {"frequency_cm-1": 271, "symmetry": "B3g", "area_percent_of_strongest": 8, "kinetic_energy_and_motion": "O 97%; turns SeO₄ groups"}, {"frequency_cm-1": 281, "symmetry": "Ag", "area_percent_of_strongest": 41, "kinetic_energy_and_motion": "O 100%; bends SeO₄ groups"}, {"frequency_cm-1": 358, "symmetry": "B2g", "area_percent_of_strongest": 5, "kinetic_energy_and_motion": "O 98%; stretches Bi–O"}, {"frequency_cm-1": 369, "symmetry": "B1g", "area_percent_of_strongest": "<1", "kinetic_energy_and_motion": "O 99%; stretches Bi–O"}, {"frequency_cm-1": 384, "symmetry": "B3g", "area_percent_of_strongest": "<1", "kinetic_energy_and_motion": "O 99%; stretches Bi–O"}, {"frequency_cm-1": 417, "symmetry": "B3g", "area_percent_of_strongest": 23, "kinetic_energy_and_motion": "O 89%; bends SeO₄ groups"}, {"frequency_cm-1": 419, "symmetry": "B1g", "area_percent_of_strongest": 23, "kinetic_energy_and_motion": "O 89%; bends SeO₄ groups"}, {"frequency_cm-1": 454, "symmetry": "B2g", "area_percent_of_strongest": "<1", "kinetic_energy_and_motion": "O 84%, Se 16%; bends SeO₄ groups"}, {"frequency_cm-1": 456, "symmetry": "Ag", "area_percent_of_strongest": 4, "kinetic_energy_and_motion": "O 100%; bends SeO₄ groups"}, {"frequency_cm-1": 485, "symmetry": "B2g", "area_percent_of_strongest": "<1", "kinetic_energy_and_motion": "O 99%; stretches Bi–O"}, {"frequency_cm-1": 793, "symmetry": "B1g", "area_percent_of_strongest": 18, "kinetic_energy_and_motion": "O 76%, Se 24%; stretches Se–O antisymmetrically"}, {"frequency_cm-1": 794, "symmetry": "B3g", "area_percent_of_strongest": 17, "kinetic_energy_and_motion": "O 76%, Se 24%; stretches Se–O antisymmetrically"}, {"frequency_cm-1": 819, "symmetry": "Ag", "area_percent_of_strongest": 100, "kinetic_energy_and_motion": "O 100%; stretches Se–O symmetrically"}, {"frequency_cm-1": 832, "symmetry": "B2g", "area_percent_of_strongest": "<1", "kinetic_energy_and_motion": "O 80%, Se 20%; stretches Se–O antisymmetrically"}], "optical_modes_by_where_symmetry_allows_them": {"Raman": "5Ag + 7B1g + 7B2g + 8B3g", "infrared": "6B1u + 6B2u + 7B3u", "neither Raman nor infrared": "5Au"}, "mean_electronic_permittivity": 5.1}, "ground_state": {"method": "r²SCAN", "program": "dft", "energy_above_hull_meV_per_atom": 9, "magnetic_order": "none"}, "notes_on_the_results": {"notes": ["Its lines under 50 cm⁻¹ aren't counted among the strongest, in the shares or in the efficiencies. They lie close to the laser's own line, and their areas go nearly as the inverse square of an unsure frequency. As calculated, and in percent of the strongest line above 50 cm⁻¹, the area is 13 at 36 cm⁻¹.", "In the vibration at 819 cm⁻¹, with the largest move of an atom taken as 0.1 Å, the first-order changes of length include +0.10 Å for Se–O (1.65 Å long) and −0.06 to 0.00 Å for Bi–O (2.32 to 2.66 Å long, and changing most at 2.66).", "For the three strongest lines above 50 cm⁻¹, the sites with at least 15% of the kinetic energy are: O2 (100%) in the Ag line at 819 cm⁻¹; O2 (100%) in the Ag line at 281 cm⁻¹; O2 (86%) in the B1g line at 419 cm⁻¹. An element's sites are numbered in the structure's order.", "With a least direct gap of only 2.77 eV in r²SCAN, the Raman strengths are rough, and in our test a gap of 1.2 eV gave ZnO the wrong strongest line. They grow fast as a gap narrows, so any error in the gap shows in them, and a laser of 2.33 eV that is near the real gap, or above it, gives other strengths, by resonance.", "A separate calculation of its harmonic spectrum, by frozen waves, found no imaginary mode at its own wavevectors.", "The remaining notes are on the crystal's structure and ground state.", "Without spin–orbit coupling, a wide gap in r²SCAN of an oxide of Bi is typically within about 10% of the measured edge of absorption."]}, "run_times": {"this_property": ["r²SCAN DFPT Γ-point phonons, permittivity and Born charges with their ground state (18 atoms, 75 k-points, further k-points of its own for the field's response): 56 s on 16 vCPUs (AMD EPYC).", "r²SCAN DFPT Raman tensors and χ⁽²⁾ with their ground state (18 atoms, 4×4×4 k-mesh, 5×5×5 k-mesh for the density and further k-points of its own for the field's response): 1.9 min on 16 vCPUs (AMD EPYC).", "Together these used 45 vCPU-minutes."]}}